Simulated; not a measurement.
{"formula": "La2YSbO7", "space_group": "Imma", "property": "band gap", "method": {"name": "HSE06, without phonons or spin–orbit coupling, but for the values that name the coupling", "program": "dft"}, "notes": ["The change that spin–orbit coupling makes to the gap is from HSE06 made self-consistent with it.", "Coordinates of k are in the reciprocal axes of the conventional cell."], "values": {"band_gap_eV": 4.53, "gap_type": "indirect", "valence_top_at": "zone-boundary point k = (0, 0, 1)", "conduction_bottom_at": "Γ", "least_direct_gap_eV": 4.73, "least_direct_gap_at": "Γ", "band_gap_with_spin_orbit_eV": 4.53, "least_direct_gap_with_spin_orbit_eV": 4.73}, "structure": {"cell": {"a": 7.644, "b": 7.741, "c": 10.881}, "sites": [["La", "4a", 0, 0, 0], ["La", "4c", 0.25, 0.25, 0.25], ["Y", "4d", 0.25, 0.25, 0.75], ["Sb", "4b", 0, 0, 0.5], ["O", "4e", 0, 0.25, 0.1296], ["O", "4e", 0, 0.25, 0.4436], ["O", "4e", 0, 0.25, 0.857], ["O", "16j", 0.1899, 0.0252, 0.6231]], "relaxed_in": "r²SCAN", "starting_structure": "a guess, made by putting other elements into another crystal's structure, and relaxing or resizing it with learned potentials"}, "ground_state": {"method": "r²SCAN", "program": "dft", "energy_above_hull_meV_per_atom": 0, "band_gap_eV": 3.54, "band_gap_with_spin_orbit_eV": 3.55, "magnetic_order": "none"}, "notes_on_the_results": {"on_the_method": {"known_error": "In our tests on crystals other than halides to which it gave 4 to 6 eV, HSE06 missed 14 measured band gaps by 0.4 eV on average, nearly always too narrow, and 28 edges of absorption by as much, either way."}}, "run_times": {"this_property": ["HSE06 single point with band energies (22 atoms, 16 k-points, bands at 3 k-points): 31 s on 16 vCPUs (AMD EPYC).", "HSE06 single point (22 atoms, 16 k-points): 15 s on 16 vCPUs (AMD EPYC).", "HSE06+SOC single point (22 atoms, 16 k-points): 95 s on 16 vCPUs (AMD EPYC).", "Together these used 38 vCPU-minutes."]}}